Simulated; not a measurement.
{"formula": "RbGaPo2", "space_group": "I4/mcm", "property": "band gap", "method": {"name": "HSE06, without phonons or spin–orbit coupling, but for the values that name the coupling", "program": "dft", "known_error": "We have no test against measurement on compounds of Po or At, and in our tests on 56 of Tl, Pb or Bi, HSE06 without spin–orbit coupling missed the measured gap by 0.5 eV on average, and was usually too wide."}, "notes": ["HSE06's band edges were sought on its k-mesh, at points where the ground state's bands lie at or near their edges, and where its own levels pointed to a narrower gap. So a place that symmetry doesn't fix is usually taken from those bands, and is only rough.", "The change that spin–orbit coupling makes to the gap is from HSE06 made self-consistent with it.", "The gap with the coupling is the one to compare with measurement.", "In our tests on 16 gaps under 4 eV, HSE06 with the coupling was 0.2 eV narrower than measured on average, and it can be 1 eV narrower in an ionic crystal.", "Coordinates of k are in the reciprocal axes of the conventional cell.", "The remaining notes are on the crystal's structure and ground state.", "Nearly all the compounds of Po from which the hull is built are copies of like elements' compounds, so a missing competing phase is likelier than usual.", "The ground state's two gaps alone don't show whether spin–orbit coupling has inverted the bands."], "values": {"band_gap_eV": 1.04, "gap_type": "indirect", "valence_top_at": "near k = (0.22, 0.22, 0)", "conduction_bottom_at": "zone-boundary point k = (1, 0, 0)", "least_direct_gap_eV": 1.38, "least_direct_gap_at": "zone-boundary point k = (1, 0, 0)", "band_gap_with_spin_orbit_eV": 0.36, "least_direct_gap_with_spin_orbit_eV": 1.16}, "structure": {"cell": {"a": 8.926, "c": 7.195}, "sites": [["Rb", "4a", 0, 0, 0.25], ["Ga", "4b", 0, 0.5, 0.25], ["Po", "8h", 0.1652, 0.6652, 0]], "relaxed_in": "r²SCAN+rVV10", "starting_structure": "a guess, made by putting other elements into another crystal's structure, with its cell estimated from like compounds, by learned potentials and a fit to DFT's volumes"}, "ground_state": {"method": "r²SCAN+rVV10", "program": "dft", "energy_above_hull_meV_per_atom": 0, "band_gap_eV": 0.68, "band_gap_with_spin_orbit_eV": 0.08, "magnetic_order": "none"}, "run_times": {"this_property": ["HSE06 single point with band energies (8 atoms, 45 k-points, bands at 4 k-points): 50 s on 16 vCPUs (Intel Xeon).", "HSE06+SOC single point with band energies (8 atoms, 45 k-points, bands at 2 k-points): 4.0 min on 32 vCPUs (AMD EPYC).", "Together these used 2.4 vCPU-hours."]}}